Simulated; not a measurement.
{"formula": "Fr2InBr5", "space_group": "I4mm", "property": "orbital make-up of the electronic states", "method": {"name": "r²SCAN+rVV10, with Löwdin's projections of the states", "program": "our DFT code", "known_error": "In our tests on 61 crystals, our DFT code and VASP agreed within 0.05 eV on a centre and 1 point on a share nine times in ten, but another choice of orbitals often changes a share by 10 to 60% of itself, and typically moves a centre by 0.1 eV, or by 0.3 for an early metal's d and 0.7 for a metal's p."}, "notes": ["Our DFT code projects the states on free atoms' orbitals, made orthogonal by Löwdin's method, and our own script averages over energy, so counts and shares are approximate.", "A shell's centre is the mean energy of the middle 80% of its filled states, over all its element's atoms, and its marks are the means around their 10% and 90% points. Its count includes its share of the bonds, so a formally empty shell has one too.", "Energies are from the valence-band top, and states are counted down to −17 eV. A shell may have gaps between its marks, so its centre is a mean and needn't be a level. Weight in a distant band can pull a mark far out, and the centre too.", "The shares of the highest filled and the lowest empty state are means over any states that are degenerate with them. Those within 0.3 eV can differ, since a flatter band nearby can outweigh that state.", "The rest of the states lies in shells that aren't named, such as most elements' outer s, or in no orbital, as between the atoms. Most metals' empty p shells aren't projected on, so their neighbours' counts and shares take in part of that weight.", "These states are calculated without spin–orbit coupling, which would split Br 4p and In 5p.", "The remaining notes are on the crystal's structure and ground state.", "Nearly all the compounds of Fr from which the hull is built are copies of like elements' compounds, so a missing competing phase is likelier than usual.", "The gap of a halide in r²SCAN+rVV10 is typically 25 to 35% too narrow, by our tests."], "values": {"filled_shells": {"In 5s": {"electrons_per_atom": 0.9, "centre_eV": -5.4, "lower_mark_eV": -13.6, "upper_mark_eV": -4.5}, "In 5p": {"electrons_per_atom": 1.5, "centre_eV": null, "lower_mark_eV": null, "upper_mark_eV": -1.8}, "Br 4p": {"electrons_per_atom": 5.5, "centre_eV": -1.05, "lower_mark_eV": -2.8, "upper_mark_eV": -0.2}}, "shares_within_0.3_eV_of_the_valence_band_top_percent": {"Br 4p": 98, "the rest": 1}, "shares_within_0.3_eV_of_the_conduction_band_bottom_percent": {"In 5s": 39, "Br 4p": 36, "In 5p": 3, "the rest": 22}, "shares_of_the_highest_filled_state_percent": {"Br 4p": 100}, "shares_of_the_lowest_empty_state_percent": {"In 5s": 38, "Br 4p": 33, "In 5p": 2, "the rest": 27}}, "structure": {"cell": {"a": 7.965, "c": 10.392}, "sites": [["Fr", "4b", 0, 0.5, 0], ["In", "2a", 0, 0, 0.2045], ["Br", "2a", 0, 0, 0.96], ["Br", "8c", 0.23, 0.23, 0.2548]], "relaxed_in": "r²SCAN+rVV10", "starting_structure": "a guess, made by putting other elements into another crystal's structure, with its cell estimated from like compounds, by learned potentials and a fit to DFT's volumes"}, "ground_state": {"method": "r²SCAN+rVV10", "program": "our DFT code", "energy_above_hull_meV_per_atom": 35, "magnetic_order": "none"}, "notes_on_the_results": {"notes": ["Part of In 5p lies far down, among the s bands, which pull its lower mark down to −13.6 eV, and can pull its centre too, which comes out at −5.70 eV, so neither is given as a value."]}, "run_times": {"this_property": ["Our DFT code, r²SCAN+rVV10 single point with density of states (8 atoms, 5×5×5 k-mesh, 10×10×10 k-mesh for the density of states): 37 s on 16 vCPUs (Intel Xeon)."]}}